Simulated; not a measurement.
{"series": "The cleavage of bcc Fe on (1 0 0), with guests on Fe sites, 1 in 4 cells", "what_changes": "the guest", "about": "These values are gathered from the members' own records, and the series may have further members that aren't given here. A pair of members is compared in the methods that have both. The methods disagree on it if two put it in opposite orders, each by more than any stated margin, and it's otherwise too close to tell if one is within that margin. Signs are counted likewise. A percentage is null where the mean size is within the margin. Agreement between methods doesn't show that they're right.", "quantities": [{"quantity": "the change in the relaxed work of separation, in eV for each guest", "methods_and_checks": ["The work of separation is the energy to part the crystal at a cut, per unit area, and so is the sum of the two new faces' energies. The rigid one moves the two sides apart with no atom relaxed, and the traction is its slope with the opening. The relaxed work's change for each guest is the guest's energy on the new face less that in the crystal, which is the segregation energy in Rice and Wang's theory of embrittlement. A negative one weakens the crystal. The number of guests is fixed, as in a fast fracture, and every cell is neutral. PBEsol relaxed a member in VASP 6.6.1 (a patched build), and any other functional is a single point on its structures, strained to its own lattice but for HSE06 and r²SCAN+rVV10. On the cases calculated so far, the main method missed its check against published measurements, most of them taken from abstracts or at second hand: against solutes' measured enthalpies of segregation to elements' surfaces, the sign was right in 63 of 69. The size was off by 85% (0.33 eV) at the median of 30, and typically 1.7 times the measured one, and the order was right in 87% of the pairs whose measurements differ by over 30%."], "members": [{"member": "Al", "note": "r²SCAN+rVV10 gave no result for the clean crystal. Its run crashed, or ran out of time or memory.", "PBEsol": -1.0, "r2SCAN": -0.4, "RPBE": -0.64}, {"member": "Si", "note": "r²SCAN+rVV10 gave no result for the clean crystal. Its run crashed, or ran out of time or memory.", "PBEsol": -0.61, "r2SCAN": -0.18, "RPBE": -0.41}, {"member": "P", "note": "r²SCAN+rVV10 gave no result for the clean crystal. Its run crashed, or ran out of time or memory.", "PBEsol": -1.13, "r2SCAN": -0.87, "RPBE": -1.05}, {"member": "As", "note": "r²SCAN+rVV10 gave no result for the clean crystal. Its run crashed, or ran out of time or memory.", "PBEsol": -1.8, "r2SCAN": -1.3, "RPBE": -1.57}, {"member": "Sn", "note": "r²SCAN+rVV10 gave no result for the clean crystal. Its run crashed, or ran out of time or memory.", "PBEsol": -2.69, "r2SCAN": -1.81, "RPBE": -2.19}, {"member": "Sb", "note": "r²SCAN+rVV10 gave no result for the clean crystal. Its run crashed, or ran out of time or memory.", "PBEsol": -2.8, "r2SCAN": -2.17, "RPBE": -2.35}], "agreement": {"margin": 0.03, "all methods": {"on_each_member's_sign": {"agree": 6, "disagree": 0}, "on_each_pair's_order": {"agree": 15, "disagree": 0}}, "r2SCAN against PBEsol": {"on_each_member's_sign": {"agree": 6, "disagree": 0}, "on_each_pair's_order": {"agree": 15, "disagree": 0}, "mean_difference": 0.55, "mean_absolute_difference_as_percent_of_the_mean_size": 32.9, "mean_absolute_difference_in_changes_between_members_as_percent_of_their_mean_size": 22.8}, "RPBE against PBEsol": {"on_each_member's_sign": {"agree": 6, "disagree": 0}, "on_each_pair's_order": {"agree": 15, "disagree": 0}, "mean_difference": 0.303, "mean_absolute_difference_as_percent_of_the_mean_size": 18.1, "mean_absolute_difference_in_changes_between_members_as_percent_of_their_mean_size": 17.9}}}, {"quantity": "the change in the peak of the rigid traction, in per cent", "methods_and_checks": ["The work of separation is the energy to part the crystal at a cut, per unit area, and so is the sum of the two new faces' energies. The rigid one moves the two sides apart with no atom relaxed, and the traction is its slope with the opening. The relaxed work's change for each guest is the guest's energy on the new face less that in the crystal, which is the segregation energy in Rice and Wang's theory of embrittlement. A negative one weakens the crystal. The number of guests is fixed, as in a fast fracture, and every cell is neutral. PBEsol relaxed a member in VASP 6.6.1 (a patched build), and any other functional is a single point on its structures, strained to its own lattice but for HSE06 and r²SCAN+rVV10. On the cases calculated so far, the main method missed its check against published measurements, most of them taken from abstracts or at second hand: against solutes' measured enthalpies of segregation to elements' surfaces, the sign was right in 63 of 69. The size was off by 85% (0.33 eV) at the median of 30, and typically 1.7 times the measured one, and the order was right in 87% of the pairs whose measurements differ by over 30%."], "members": [{"member": "Al", "note": "r²SCAN+rVV10 gave no result for the clean crystal. Its run crashed, or ran out of time or memory.", "PBEsol": -8.8, "r2SCAN": -8.3, "RPBE": -9.1}, {"member": "Si", "note": "r²SCAN+rVV10 gave no result for the clean crystal. Its run crashed, or ran out of time or memory.", "PBEsol": -4.5, "r2SCAN": -2.5, "RPBE": -2.0}, {"member": "P", "note": "r²SCAN+rVV10 gave no result for the clean crystal. Its run crashed, or ran out of time or memory.", "PBEsol": -8.2, "r2SCAN": -9.2, "RPBE": -8.8}, {"member": "As", "note": "r²SCAN+rVV10 gave no result for the clean crystal. Its run crashed, or ran out of time or memory.", "PBEsol": -14.3, "r2SCAN": -12.9, "RPBE": -14.8}, {"member": "Sn", "note": "r²SCAN+rVV10 gave no result for the clean crystal. Its run crashed, or ran out of time or memory.", "PBEsol": -18.0, "r2SCAN": -18.6, "RPBE": -19.5}, {"member": "Sb", "note": "r²SCAN+rVV10 gave no result for the clean crystal. Its run crashed, or ran out of time or memory.", "PBEsol": -19.1, "r2SCAN": -17.5, "RPBE": -17.9}], "agreement": {"margin": 1.0, "all methods": {"on_each_member's_sign": {"agree": 6, "disagree": 0}, "on_each_pair's_order": {"agree": 13, "disagree": 1, "too_close_to_tell": 1}}, "r2SCAN against PBEsol": {"on_each_member's_sign": {"agree": 6, "disagree": 0}, "on_each_pair's_order": {"agree": 13, "disagree": 1, "too_close_to_tell": 1}, "mean_difference": 0.65, "mean_absolute_difference_as_percent_of_the_mean_size": 9.7, "mean_absolute_difference_in_changes_between_members_as_percent_of_their_mean_size": 20.9}, "RPBE against PBEsol": {"on_each_member's_sign": {"agree": 6, "disagree": 0}, "on_each_pair's_order": {"agree": 13, "disagree": 1, "too_close_to_tell": 1}, "mean_difference": 0.133, "mean_absolute_difference_as_percent_of_the_mean_size": 9.1, "mean_absolute_difference_in_changes_between_members_as_percent_of_their_mean_size": 23.7}}}]}